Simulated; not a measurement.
{"material": "Pm-3m ScAl₃(111) on P4₁2₁2 TeO₂(101)", "family": "metals on semiconductors and insulators", "design": {"substrate": "TeO2", "film": "ScAl3", "fit": 1}, "method": "One abrupt interface between two stoichiometric slabs in vacuum, at 0 K, with the film strained to the substrate. Indices are on the axes of each space group's standard setting. Each crystal was relaxed beforehand in r²SCAN+rVV10 in VASP. The learned potential PET-MAD ranked its faces and endings, and with D3 chose the arrangement, and but for magnetic metals and some other magnets set the film's thinning and inner displacements and each slab's far face, which DFT holds as they are. r²SCAN+rVV10 in our DFT code (PAW, 480 eV, dipole correction) relaxed up to 6 Å on each side of the interface, and the same atoms of each slab alone, for up to three pairs of endings. The values are those of the pair with the highest work of separation less the cost of its two cuts, which is the potential's less what the bare slabs gain in DFT. Band edges are those of the unstrained bulk crystals in HSE06, plus any spin–orbit shift from r²SCAN in VASP, lined up by the atoms' potentials in each slab's middle, and followed to the interface along any field there.", "check_against_measurements": {"summary": "The barriers were compared with published measurements on 249 pairs, whatever face was measured and with a pair's two barriers related by its measured gap, and were 0.45 eV off for electrons and 0.53 for holes (root mean square), with the largest misses on wide gaps. Their differences between two substrates under one metal beat predicting none, though for electrons only narrowly without the gaps of over 5 eV, but those between two metals on one substrate didn't: they were 0.44 eV off against 0.38, though 70% of those measured at 0.2 eV or more had the right sign. The works were compared with those of 62 pairs, mostly from liquid drops on ceramics or glass and then raised by 28% (the median by which the solid metals' calculated surface energies exceed their liquids' measured surface tensions), and were 0.76 J/m² too high on average, most of all on nitrides, SiC and diamond, and their differences were worse than predicting none (1.04 against 0.54 J/m²). The dipole is unchecked. Where two metals' barriers were calculated to differ by 0.65 eV or more, the measured difference was typically a third of that, so a ranking of metals is the calculation's, and may not hold in real contacts. The 25 electron barriers that were calculated at 0.6 eV or less, with 1.5 eV or more for holes, were 0.5 eV too low on average. About a fifth of the library was added after this comparison: most of its magnets, ordered alloys and semimetals, every crystal of over 24 atoms, and those with Pr, Nd or a noble gas. Eleven electron barriers with those metals, seven of them Cr's, were then 0.77 eV off, or 0.43 without Cr on BN, which was 2.2 eV too low. Three more were stopped unfinished.", "properties": {"electron barrier": {"bar": "missed, with an error in a change of substrate of 0.63 eV, against a bar of 0.40 and 1.31 for predicting no change", "least_change_taken_as_resolved": "0.65 eV"}, "hole barrier": {"bar": "missed, with an error in a change of substrate of 0.80 eV, against a bar of 0.40 and 1.71 for predicting no change", "least_change_taken_as_resolved": "0.8 eV"}}, "failed": {"a barrier's change between two metals on one substrate": "an error of 0.44 eV, against a bar of 0.40 and 0.38 for predicting no change", "work of separation": "an error in a change of 1.04 J/m², against a bar of 0.45 and 0.54 for predicting no change"}}, "known_limit": "Against measurements of liquid metals on crystals with a gap, this method's works of separation did worse than predicting no change. They are those of ideal, clean faces, and can be many times the measured ones, above all on diamond, SiC and nitrides.", "warnings": ["Nothing tests how far the two crystals would react in time, or whether this interface could be grown. Other faces, endings or oxygen contents can give very different values."], "caution": "Some of these results are doubtful; see the notes after them.", "substrate": {"formula": "TeO2", "space_group": "P4_12_12", "lattice_lengths_A": [4.776, 4.776, 7.6], "face": "(101)", "cells_in_the_ending": 1, "outer_planes_before_relaxing": "TeO₂, TeO at 0.9 Å, O at 1.2 Å, TeO at 1.7 Å", "on_the_relaxed_bare_face": "each element's outermost atom lies at a depth of 0.0 Å for O and 0.1 Å for Te", "hse06_gap_eV": 4.13, "r2scan_rvv10_gap_without_spin_orbit_coupling_eV": 3.46, "spin_orbit_coupling_included": true, "bare_ionisation_energy_eV": 7.07, "bare_electron_affinity_eV": 2.95}, "film": {"formula": "ScAl3", "space_group": "Pm-3m", "lattice_lengths_A": [4.079, 4.079, 4.079], "face": "(111)", "cells_in_the_ending": 1, "outer_planes_before_relaxing": "ScAl₃, ScAl₃ at 2.4 Å", "on_the_relaxed_bare_face": "each element's outermost atom lies at a depth of 0.0 Å for Al and 0.2 Å for Sc", "note": "The lattice lengths are the unstrained crystal's, and the bare levels the strained film's.", "bare_work_function_eV": 4.32}, "fit": "3 cells of ScAl₃(111) on 2 of TeO₂(101), with [11-2] along [010], in 85.7 Å² and 180 atoms; the film is strained by +3.7% and −4.4% in the plane and +0.4% along its normal", "values": {"electron_barrier_eV": 0.41, "hole_barrier_eV": 3.71, "work_of_separation_J_per_m2": 2.94, "shortest_distance_across_A": 1.78, "interface_dipole_eV": 0.97}, "standard_errors": {}, "definitions": {"electron_barrier_eV": "The substrate's conduction edge less the Fermi level.", "hole_barrier_eV": "The Fermi level less the substrate's valence edge.", "work_of_separation_J_per_m2": "The energy to part the interface into two relaxed slabs, with the film still strained.", "shortest_distance_across_A": "The shortest distance between an atom of the substrate and one of the film.", "interface_dipole_eV": "How far joining raises the film's levels against the substrate's, from where a common vacuum level puts them."}, "search": ["the learned potential PET-MAD, with D3's dispersion, relaxed 32 placings, and has a work of separation of 2.48 J/m² for this one", "TeO₂ ends, before relaxing and in one cell of its face, in TeO₂, TeO at 0.9 Å, O at 1.2 Å, TeO at 1.7 Å", "ScAl₃ ends, before relaxing and in one cell of its face, in ScAl₃, ScAl₃ at 2.4 Å"], "other_endings": [], "bonding": "shortest distance across 1.78 Å (Al–O, the film's atom first); contacts within 1.17 times their covalent radii and 0.7 Å of both atoms' shortest: Al–O 11.7 per nm² at 1.78–2.00 Å, Sc–O 4.7 per nm² at 2.01–2.50 Å, Sc–Te 2.3 per nm² at 2.80–3.07 Å, Al–Te 2.3 per nm² at 2.81–2.96 Å", "structure": {"cell_A": [[-9.552, 0.0, 0.0], [-4.776, -8.976, 0.0], [0.0, 0.0, 44.8]], "symbols": "Te O O O Te O O Te O O O Te Te O O O Te O O Te O O O Te Te O O O Te O O Te O O O Te Te O O O Te O O Te O O O Te Te O O O Te O O Te O O O Te Te O O O Te O O Te O O O Te Te O O O Te O O Te O O O Te Te O O O Te O O Te O O O Te Te O O O Te O O Te O O O Te Te O O O Te O O Te O O O Te Sc Al Al Al Sc Al Al Al Sc Al Al Al Sc Al Al Al Sc Al Al Al Sc Al Al Al Sc Al Al Al Sc Al Al Al Sc Al Al Al Sc Al Al Al Sc Al Al Al Sc Al Al Al Sc Al Al Al Sc Al Al Al Sc Al Al Al", "substrate_atoms": 120, "positions_from_the_learned_potential_A": [[-4.82, -1.51, 6.9], [-8.83, -3.56, 7.04], [-5.68, -8.74, 6.8], [-5.52, -6.0, 7.3], [-6.88, -7.28, 7.63], [-6.18, -2.27, 7.98], [-8.52, -0.83, 8.39], [-9.38, -4.58, 8.53], [-7.99, -5.85, 8.78], [-7.93, -3.4, 9.67], [-6.44, -7.93, 9.37], [-7.28, -1.66, 9.66], [-4.87, -7.58, 10.81], [-8.89, -1.23, 10.97], [-5.42, -5.79, 11.03], [-5.92, -3.18, 11.53], [-7.05, -4.69, 11.83], [-6.01, -8.47, 12.04], [-8.4, -7.12, 12.46], [-9.44, -1.92, 12.66], [-8.32, -3.41, 12.95], [-7.82, -0.84, 13.47], [-6.51, -5.28, 13.54], [-7.27, -8.02, 13.67], [-4.88, -5.02, 14.87], [-8.9, -7.76, 15.0], [-5.43, -3.23, 15.07], [-5.93, -0.66, 15.59], [-7.05, -2.14, 15.88], [-6.01, -5.93, 16.08], [-8.4, -4.58, 16.5], [-9.44, -8.36, 16.7], [-8.32, -0.87, 16.99], [-7.82, -7.27, 17.52], [-6.51, -2.74, 17.58], [-7.27, -5.48, 17.72], [-4.88, -2.48, 18.91], [-8.9, -5.22, 19.05], [-5.43, -0.69, 19.11], [-5.93, -7.09, 19.64], [-7.05, -8.58, 19.92], [-6.01, -3.39, 20.13], [-8.4, -2.03, 20.55], [-9.46, -5.78, 20.76], [-8.3, -7.25, 21.1], [-7.88, -4.67, 21.58], [-6.51, -0.21, 21.62], [-7.21, -2.92, 21.77], [-4.78, -8.93, 22.87], [-8.29, -2.67, 23.59], [-5.6, -7.17, 23.08], [-5.76, -4.41, 23.52], [-7.17, -6.38, 23.95], [-5.74, -0.81, 24.3], [-8.13, -8.02, 24.24], [-9.72, -3.24, 24.68], [-8.83, -4.92, 25.33], [-8.0, -3.58, 27.48], [-6.33, -6.5, 25.65], [-8.34, -0.38, 26.74], [-9.59, -1.51, 6.9], [-4.05, -3.56, 7.04], [-10.46, -8.74, 6.8], [-10.3, -6.0, 7.3], [-11.65, -7.28, 7.63], [-1.4, -2.27, 7.98], [-3.74, -0.83, 8.39], [-4.61, -4.58, 8.53], [-3.21, -5.85, 8.78], [-3.16, -3.4, 9.67], [-11.22, -7.93, 9.37], [-2.5, -1.66, 9.66], [-9.64, -7.58, 10.81], [-4.12, -1.23, 10.97], [-10.2, -5.79, 11.03], [-10.7, -3.18, 11.53], [-11.83, -4.69, 11.83], [-10.78, -8.47, 12.04], [-13.17, -7.12, 12.46], [-4.67, -1.92, 12.66], [-3.54, -3.41, 12.95], [-3.04, -0.84, 13.47], [-11.28, -5.28, 13.54], [-12.05, -8.02, 13.67], [-9.66, -5.02, 14.87], [-13.67, -7.76, 15.0], [-10.21, -3.23, 15.07], [-1.16, -0.66, 15.59], [-2.28, -2.14, 15.88], [-10.78, -5.93, 16.08], [-3.62, -4.58, 16.5], [-4.67, -8.36, 16.7], [-3.54, -0.87, 16.99], [-12.6, -7.27, 17.52], [-1.73, -2.74, 17.58], [-12.05, -5.48, 17.72], [-9.66, -2.48, 18.91], [-4.12, -5.22, 19.05], [-0.66, -0.69, 19.11], [-10.71, -7.09, 19.64], [-11.83, -8.58, 19.92], [-10.78, -3.39, 20.13], [-3.62, -2.03, 20.55], [-4.67, -5.77, 20.78], [-13.07, -7.25, 21.09], [-3.09, -4.69, 21.61], [-1.72, -0.23, 21.61], [-2.46, -2.91, 21.81], [-9.59, -8.9, 23.0], [-3.69, -2.56, 23.51], [-10.42, -7.1, 23.2], [-10.69, -4.21, 23.44], [-12.0, -6.45, 24.13], [-0.89, -0.97, 24.14], [-12.95, -8.09, 24.23], [-5.0, -3.2, 24.72], [-3.84, -4.51, 25.65], [-5.47, -2.07, 27.68], [-11.31, -6.6, 25.9], [-2.96, -0.7, 26.35], [-9.42, -3.44, 37.89], [-7.07, -7.86, 37.95], [-7.07, -5.01, 37.95], [-9.48, -6.43, 38.0], [-11.1, -6.44, 35.51], [-8.7, -4.96, 35.58], [-8.7, -7.91, 35.58], [-11.08, -3.44, 35.57], [-7.93, -6.44, 33.19], [-10.32, -1.95, 33.19], [-10.32, -4.94, 33.19], [-7.93, -3.44, 33.19], [-9.59, -3.41, 30.93], [-7.18, -7.91, 30.76], [-7.2, -4.95, 30.9], [-9.57, -6.4, 30.73], [-11.1, -6.64, 27.86], [-8.8, -5.13, 27.08], [-8.54, -7.79, 28.27], [-11.12, -3.81, 28.46], [-4.65, -0.45, 37.89], [-11.85, -4.86, 37.95], [-2.3, -2.02, 37.95], [-4.7, -3.44, 38.0], [-6.32, -3.44, 35.51], [-3.92, -1.97, 35.58], [-3.92, -4.92, 35.58], [-6.31, -0.45, 35.57], [-3.16, -3.44, 33.19], [-10.32, -7.93, 33.19], [-5.54, -1.95, 33.19], [-3.16, -0.45, 33.19], [-4.78, -0.41, 30.82], [-11.93, -4.99, 30.77], [-2.42, -1.95, 30.83], [-4.76, -3.47, 30.88], [-6.32, -3.68, 28.5], [-3.79, -2.27, 28.39], [-3.86, -4.94, 27.38], [-6.21, -0.59, 28.36], [-4.65, -6.43, 37.89], [-7.07, -1.87, 37.95], [-11.85, -8.0, 37.95], [-9.48, -0.45, 38.0], [-1.55, -0.45, 35.51], [-13.47, -7.95, 35.58], [-8.7, -1.93, 35.58], [-6.31, -6.43, 35.57], [-7.93, -0.45, 33.19], [-5.54, -4.94, 33.19], [-5.54, -7.93, 33.19], [-12.71, -6.44, 33.19], [-4.82, -6.42, 30.9], [-7.16, -1.95, 30.74], [-11.94, -7.85, 30.7], [-9.55, -0.42, 30.9], [-1.43, -0.52, 28.53], [-4.12, -7.47, 28.47], [-8.81, -2.34, 28.48], [-6.29, -6.5, 27.41]], "relaxed_positions_A": [[-4.82, -1.51, 6.9], [-8.83, -3.56, 7.04], [-5.68, -8.74, 6.8], [-5.52, -6.0, 7.3], [-6.88, -7.28, 7.63], [-6.18, -2.27, 7.98], [-8.52, -0.83, 8.39], [-9.38, -4.58, 8.53], [-7.99, -5.85, 8.78], [-7.93, -3.4, 9.67], [-6.44, -7.93, 9.37], [-7.28, -1.66, 9.66], [-4.87, -7.58, 10.81], [-8.89, -1.23, 10.97], [-5.42, -5.79, 11.03], [-5.92, -3.18, 11.53], [-7.05, -4.69, 11.83], [-6.01, -8.47, 12.04], [-8.4, -7.12, 12.46], [-9.44, -1.92, 12.66], [-8.32, -3.41, 12.95], [-7.82, -0.84, 13.47], [-6.51, -5.28, 13.54], [-7.27, -8.02, 13.67], [-4.88, -5.02, 14.87], [-8.9, -7.76, 15.0], [-5.43, -3.23, 15.07], [-5.93, -0.66, 15.59], [-7.05, -2.14, 15.88], [-6.01, -5.93, 16.08], [-8.4, -4.58, 16.5], [-9.44, -8.36, 16.7], [-8.32, -0.87, 16.99], [-7.82, -7.27, 17.52], [-6.51, -2.74, 17.58], [-7.27, -5.48, 17.72], [-4.88, -2.48, 18.91], [-8.9, -5.22, 19.05], [-5.43, -0.69, 19.11], [-5.93, -7.09, 19.64], [-7.05, -8.58, 19.92], [-6.01, -3.39, 20.13], [-8.4, -2.03, 20.55], [-9.43, -5.77, 20.75], [-8.38, -7.32, 21.09], [-7.66, -4.84, 21.35], [-6.49, -0.21, 21.62], [-7.33, -3.04, 21.76], [-4.84, -8.99, 22.86], [-9.09, -3.42, 22.94], [-5.62, -7.29, 23.39], [-6.45, -3.73, 24.24], [-7.31, -6.3, 24.01], [-5.71, -0.84, 24.22], [-8.27, -7.92, 24.21], [-9.38, -3.21, 24.8], [-8.79, -5.13, 25.23], [-7.19, -4.32, 27.51], [-6.76, -6.42, 25.92], [-7.68, -0.69, 27.04], [-9.59, -1.51, 6.9], [-4.05, -3.56, 7.04], [-10.46, -8.74, 6.8], [-10.3, -6.0, 7.3], [-11.65, -7.28, 7.63], [-1.4, -2.27, 7.98], [-3.74, -0.83, 8.39], [-4.61, -4.58, 8.53], [-3.21, -5.85, 8.78], [-3.16, -3.4, 9.67], [-11.22, -7.93, 9.37], [-2.5, -1.66, 9.66], [-9.64, -7.58, 10.81], [-4.12, -1.23, 10.97], [-10.2, -5.79, 11.03], [-10.7, -3.18, 11.53], [-11.83, -4.69, 11.83], [-10.78, -8.47, 12.04], [-13.17, -7.12, 12.46], [-4.67, -1.92, 12.66], [-3.54, -3.41, 12.95], [-3.04, -0.84, 13.47], [-11.28, -5.28, 13.54], [-12.05, -8.02, 13.67], [-9.66, -5.02, 14.87], [-13.67, -7.76, 15.0], [-10.21, -3.23, 15.07], [-1.16, -0.66, 15.59], [-2.28, -2.14, 15.88], [-10.78, -5.93, 16.08], [-3.62, -4.58, 16.5], [-4.67, -8.36, 16.7], [-3.54, -0.87, 16.99], [-12.6, -7.27, 17.52], [-1.73, -2.74, 17.58], [-12.05, -5.48, 17.72], [-9.66, -2.48, 18.91], [-4.12, -5.22, 19.05], [-0.66, -0.69, 19.11], [-10.71, -7.09, 19.64], [-11.83, -8.58, 19.92], [-10.78, -3.39, 20.13], [-3.62, -2.03, 20.55], [-4.65, -5.78, 20.76], [-13.09, -7.28, 21.09], [-3.03, -4.75, 21.56], [-1.79, -0.23, 21.64], [-2.55, -2.94, 21.82], [-9.59, -8.84, 22.88], [-4.15, -2.76, 23.1], [-10.54, -7.14, 23.2], [-11.15, -3.89, 24.78], [-12.19, -6.67, 24.09], [-0.78, -1.21, 24.08], [-12.92, -8.37, 24.27], [-5.03, -2.7, 24.83], [-4.03, -4.59, 26.05], [-4.91, -2.67, 27.88], [-11.54, -6.45, 25.88], [-2.61, -0.99, 26.34], [-8.92, -3.57, 37.99], [-6.57, -7.98, 38.05], [-6.57, -5.13, 38.05], [-8.98, -6.56, 38.09], [-10.6, -6.56, 35.61], [-8.2, -5.08, 35.67], [-8.2, -8.03, 35.67], [-10.59, -3.57, 35.67], [-7.43, -6.56, 33.29], [-9.82, -2.07, 33.29], [-9.82, -5.06, 33.29], [-7.43, -3.57, 33.29], [-9.1, -3.53, 31.0], [-6.62, -8.03, 30.65], [-6.67, -5.01, 30.81], [-9.03, -6.53, 30.79], [-10.91, -6.87, 28.26], [-8.3, -5.64, 26.94], [-8.39, -8.18, 28.48], [-10.58, -4.03, 28.51], [-4.15, -0.57, 37.99], [-11.35, -4.99, 38.05], [-1.8, -2.14, 38.05], [-4.2, -3.56, 38.09], [-5.82, -3.57, 35.61], [-3.42, -2.09, 35.67], [-3.42, -5.04, 35.67], [-5.81, -0.57, 35.67], [-2.66, -3.57, 33.29], [-9.82, -8.06, 33.29], [-5.05, -2.07, 33.29], [-2.66, -0.58, 33.29], [-4.28, -0.54, 30.94], [-11.43, -5.1, 30.84], [-1.88, -2.06, 30.99], [-4.31, -3.6, 30.95], [-5.17, -4.67, 27.71], [-3.31, -2.41, 28.71], [-2.27, -4.67, 26.28], [-5.64, -1.15, 28.62], [-4.15, -6.56, 37.99], [-6.57, -2.0, 38.05], [-11.35, -8.13, 38.05], [-8.98, -0.57, 38.09], [-1.05, -0.58, 35.61], [-12.98, -8.07, 35.67], [-8.2, -2.05, 35.67], [-5.81, -6.56, 35.67], [-7.43, -0.58, 33.29], [-5.05, -5.06, 33.29], [-5.05, -8.06, 33.29], [-12.21, -6.56, 33.29], [-4.26, -6.5, 30.98], [-6.66, -2.12, 30.9], [-11.45, -8.01, 30.91], [-9.04, -0.56, 30.94], [-0.81, -1.15, 28.48], [-4.19, -7.65, 28.52], [-7.95, -3.08, 28.57], [-6.26, -7.7, 27.08]], "largest_force_eV_per_A": 0.072}, "notes_on_the_results": {"warnings": ["The joined cell has rearranged, moving an atom of O in TeO₂ by 3.0 Å and an atom of Al in ScAl₃ by 2.6 Å, and another search could end elsewhere.", "The crystals have begun to react or mix, and the values include that. These atoms have lost at least half of their shortest bonds to their own crystal, and are bonded to the other: 4 O of TeO₂ (from Te to Al), 2 Te of TeO₂ (from O to Al) and 1 Al of ScAl₃ (from Al to O)."]}, "run_times": ["structure search with the learned potential PET-MAD and D3 (180 atoms): 675 s on 16 vCPUs (AMD EPYC).", "r²SCAN+rVV10 potentials and edges of a bulk crystal in our DFT code (12 atoms): 5 s on 16 vCPUs (AMD EPYC).", "HSE06 band edges of a bulk crystal in our DFT code (12 atoms): 10 s on 16 vCPUs (AMD EPYC).", "r²SCAN+rVV10 relaxation of a slab in our DFT code, 3 runs (60 to 180 atoms): 28 to 685 s each on 16 vCPUs (AMD EPYC).", "r²SCAN+rVV10 single point of a slab in our DFT code, 3 runs (60 to 180 atoms): 49 to 327 s each on 16 vCPUs (AMD EPYC, Intel Xeon)."]}